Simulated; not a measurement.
{"material": "amorphous Ge₁₅Se₆₃.₈S₂₁.₂", "family": "chalcogenide glasses", "design": {"Ge": 15, "As": 0, "Sb": 0, "Si": 0, "Ga": 0, "chalcogens": {"Se": 75, "S": 25}}, "nominal_atomic_percent": {"Ge": 15, "Se": 63.75, "S": 21.25}, "method": "One small cell of this glass, which a learned potential quenched from the melt. r²SCAN-D3 in the DFT code relaxed the atoms without spin, in a cell whose volume the potential had set, and HSE06 was run on the result. A gap lies between a cell's highest filled and lowest empty levels at Γ. The gap without tail states leaves about four orbitals per hundred atoms out of each band. The formation energy is from the elements' crystals, with no correction. The quench is many orders of magnitude faster than any real melt's, and the glass has no hydrogen or pores, so a deposited film may be denser or lighter. This composition may crystallise or unmix when it is really melted. In tests r²SCAN-D3 lowered the potential's resting cells by 20 to 75 meV/atom, so the potential's structures are approximate.", "check_against_measurements": "None of these values has been checked against measurements.", "atoms_in_the_cell": {"Ge": 12, "S": 17, "Se": 51}, "shows_crystalline_order": false, "formation_energy_ev_per_atom": -0.05, "r2scan_gap_ev": 1.423, "r2scan_gap_without_tail_states_ev": 1.92, "hse06_gap_ev": 2.057, "hse06_gap_without_tail_states_ev": 2.571, "relaxation": {"converged": true, "steps": 56, "energy_change_ev": -4.817, "largest_force_left_ev_per_angstrom": 0.021}, "structure_from_the_learned_potential": {"cubic_cell_side_angstrom": 13.595, "positions_angstrom": {"Ge": [[4.619, 4.502, 4.258], [0.701, 6.18, 12.511], [5.249, 12.217, 2.136], [10.079, 5.62, 3.559], [8.579, 13.287, 8.889], [7.258, 3.01, 9.519], [7.608, 4.495, 6.036], [12.516, 4.529, 1.194], [9.141, 2.249, 3.766], [1.953, 2.405, 5.085], [5.442, 13.464, 9.464], [3.968, 1.711, 2.291]], "S": [[8.779, 0.484, 2.434], [3.272, 9.043, 7.994], [4.64, 0.111, 3.701], [1.053, 4.89, 0.666], [1.277, 0.367, 5.728], [0.534, 3.908, 5.976], [4.613, 7.829, 7.041], [8.919, 1.873, 8.52], [6.327, 5.831, 4.794], [4.035, 1.024, 0.15], [7.241, 12.858, 10.605], [2.573, 10.353, 6.597], [3.621, 10.708, 1.762], [5.525, 6.131, 13.116], [11.027, 5.465, 13.394], [0.249, 10.642, 4.169], [7.087, 6.654, 0.709]], "Se": [[2.78, 5.957, 3.786], [7.029, 10.962, 3.085], [11.907, 13.556, 4.119], [4.314, 10.866, 11.855], [3.488, 12.355, 10.232], [12.04, 0.182, 8.144], [12.169, 7.255, 12.769], [9.862, 5.237, 5.899], [9.106, 9.661, 10.104], [2.211, 0.355, 7.738], [10.676, 12.272, 9.349], [0.481, 13.085, 9.1], [7.952, 8.475, 13.267], [5.056, 2.173, 9.792], [0.686, 4.83, 10.554], [1.729, 2.325, 2.738], [7.737, 12.252, 6.933], [7.373, 2.23, 5.337], [5.55, 13.091, 7.112], [10.869, 12.826, 13.36], [8.987, 4.025, 2.213], [5.915, 13.492, 0.231], [6.158, 9.212, 6.179], [12.707, 10.246, 12.223], [1.646, 5.815, 5.859], [10.521, 10.497, 13.107], [11.246, 2.086, 4.895], [6.912, 5.005, 8.266], [2.468, 7.759, 12.411], [11.578, 8.747, 7.675], [12.423, 5.5, 3.339], [13.05, 2.154, 12.452], [3.756, 6.919, 0.616], [12.564, 9.39, 2.862], [2.662, 11.316, 13.469], [5.358, 3.596, 2.191], [11.257, 2.463, 10.988], [7.471, 8.182, 10.978], [5.548, 9.3, 3.914], [9.352, 2.021, 12.304], [0.552, 6.677, 9.115], [11.863, 6.624, 8.63], [9.848, 12.511, 3.559], [12.137, 2.186, 1.025], [13.057, 12.607, 12.456], [9.256, 7.741, 2.814], [7.958, 3.798, 11.678], [9.251, 8.931, 7.866], [4.126, 2.861, 5.894], [1.266, 9.039, 5.324], [10.668, 9.021, 4.213]]}}, "structure_relaxed_by_dft": {"cubic_cell_side_angstrom": 13.595, "positions_angstrom": {"Ge": [[4.953, 4.577, 4.1], [0.898, 6.276, 12.463], [4.837, 12.244, 2.092], [10.436, 5.466, 3.457], [8.192, 13.098, 8.755], [7.461, 3.047, 9.506], [7.912, 4.331, 5.892], [12.565, 4.35, 0.942], [9.264, 2.169, 3.579], [2.018, 3.074, 5.412], [5.191, 0.226, 9.861], [3.612, 1.788, 2.421]], "S": [[8.944, 0.399, 2.252], [4.102, 10.386, 6.665], [4.024, 13.583, 3.687], [0.976, 4.34, 13.562], [0.971, 1.237, 6.079], [1.068, 4.958, 6.183], [5.376, 8.814, 7.002], [8.874, 1.608, 8.564], [6.753, 5.771, 4.637], [3.285, 1.074, 0.331], [6.949, 12.669, 10.569], [3.066, 9.846, 4.986], [3.577, 10.461, 1.557], [5.652, 5.633, 12.631], [11.177, 5.446, 13.195], [13.411, 10.694, 4.892], [7.259, 6.42, 0.032]], "Se": [[3.34, 6.305, 3.766], [6.932, 11.283, 2.741], [11.954, 13.442, 3.817], [3.281, 10.86, 11.452], [3.041, 13.003, 10.528], [11.47, 12.281, 7.324], [12.412, 7.301, 13.069], [10.214, 4.96, 5.785], [9.24, 9.333, 11.39], [0.394, 1.358, 8.256], [10.015, 11.622, 9.054], [13.536, 12.673, 8.385], [6.867, 8.547, 0.386], [5.418, 2.469, 10.597], [1.178, 5.592, 10.207], [1.571, 2.753, 3.101], [6.838, 12.378, 6.952], [7.57, 2.106, 5.231], [5.257, 0.423, 7.478], [12.569, 12.157, 0.578], [9.109, 4.03, 2.133], [5.246, 0.048, 0.195], [7.192, 9.204, 5.761], [12.516, 9.899, 11.745], [2.817, 6.316, 6.058], [11.036, 10.419, 13.539], [11.354, 1.952, 4.733], [6.977, 4.833, 7.996], [2.678, 7.606, 13.34], [10.582, 8.377, 8.159], [12.775, 5.358, 3.078], [12.585, 1.664, 12.372], [3.952, 5.714, 0.43], [12.534, 9.934, 3.038], [2.222, 11.133, 13.554], [5.441, 3.295, 2.178], [10.49, 0.747, 11.733], [6.962, 9.54, 11.866], [6.368, 9.148, 3.573], [8.959, 2.278, 12.553], [0.729, 7.566, 9.036], [12.379, 6.938, 7.831], [9.811, 12.53, 3.672], [12.227, 1.991, 1.048], [13.048, 12.352, 11.835], [9.542, 7.585, 2.874], [8.853, 4.116, 11.09], [9.194, 7.5, 9.83], [4.314, 3.107, 5.865], [1.089, 9.035, 5.629], [10.771, 8.871, 4.342]]}}, "run_times": ["a learned potential's quench at 0.5 K/ps in LAMMPS, 4 melts to a run, 4 runs (400 atoms): 5,446 to 5,536 s each on 4 vCPUs (AMD EPYC).", "a learned potential's quench of 6 small cells in LAMMPS (80 atoms): 241 s on 4 vCPUs (AMD EPYC).", "r²SCAN-D3 relaxation, 6 runs (80 atoms): 220 to 1,213 s each on 16 vCPUs (AMD EPYC, Intel Xeon).", "r²SCAN-D3 single point, 6 runs (80 atoms): 9 to 20 s each on 16 vCPUs (AMD EPYC, Intel Xeon).", "HSE06 single point, 6 runs (80 atoms): 24 to 80 s each on 16 vCPUs (AMD EPYC, Intel Xeon)."]}